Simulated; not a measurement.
{"series": "Ordered monolayers: R–SO₃H → RSO₃* + H*; bare wurtzite ZnO(10-10); 2.98 molecules per nm²", "what_changes": "the tail", "about": "These values are gathered from the members' own records, and the series may have further members that aren't given here. A pair of members is compared in the methods that have both. The methods disagree on it if two put it in opposite orders, each by more than any stated margin, and it's otherwise too close to tell if one is within that margin. Signs are counted likewise. A percentage is null where the mean size is within the margin. Agreement between methods doesn't show that they're right.", "quantities": [{"quantity": "the energy of the equation, per molecule, in eV", "methods_and_checks": ["Plane-wave PAW DFT in VASP 6.6.1, at 0 K with no vibrations. rev-vdW-DF2 relaxed the structures, and r²SCAN+rVV10, optB88-vdW and BEEF-vdW are single points on those. These calculations missed our marks against measured monolayers, as their changes of work function are off by 69 to 87%, mostly too negative, and their energies are unchecked. A second, harder search of 55 random layers found a packing over 0.1 eV lower for 3 of them, by up to 0.3 eV (16%). It moved their changes of work function, which depend strongly on the packing, by about 0.14 eV (12%) on average, and by up to 1.6 eV."], "members": [{"member": "R = butyl", "rev-vdW-DF2": -3.05, "r²SCAN+rVV10": -3.34, "optB88-vdW": -3.35, "BEEF-vdW": -2.83}, {"member": "R = phenyl", "rev-vdW-DF2": -2.9, "r²SCAN+rVV10": -3.23, "optB88-vdW": -3.2, "BEEF-vdW": -2.68}, {"member": "R = octyl", "rev-vdW-DF2": -3.34, "r²SCAN+rVV10": -3.6, "optB88-vdW": -3.76, "BEEF-vdW": -3.14}, {"member": "R = 1H,1H,2H,2H-perfluorodecyl", "rev-vdW-DF2": -3.42, "r²SCAN+rVV10": -3.84, "optB88-vdW": -4.06, "BEEF-vdW": -3.52}, {"member": "R = octadecyl", "rev-vdW-DF2": -4.11, "r²SCAN+rVV10": -4.33, "optB88-vdW": -4.84, "BEEF-vdW": -3.82}], "agreement": {"margin": 0.1, "all methods": {"on_each_member's_sign": {"agree": 5, "disagree": 0}, "on_each_pair's_order": {"agree": 9, "disagree": 0, "too_close_to_tell": 1}}, "r²SCAN+rVV10 against rev-vdW-DF2": {"on_each_member's_sign": {"agree": 5, "disagree": 0}, "on_each_pair's_order": {"agree": 9, "disagree": 0, "too_close_to_tell": 1}, "mean_difference": -0.304, "mean_absolute_difference_as_percent_of_the_mean_size": 9.0, "mean_absolute_difference_in_changes_between_members_as_percent_of_their_mean_size": 16.8}, "optB88-vdW against rev-vdW-DF2": {"on_each_member's_sign": {"agree": 5, "disagree": 0}, "on_each_pair's_order": {"agree": 9, "disagree": 0, "too_close_to_tell": 1}, "mean_difference": -0.478, "mean_absolute_difference_as_percent_of_the_mean_size": 14.2, "mean_absolute_difference_in_changes_between_members_as_percent_of_their_mean_size": 43.0}, "BEEF-vdW against rev-vdW-DF2": {"on_each_member's_sign": {"agree": 5, "disagree": 0}, "on_each_pair's_order": {"agree": 9, "disagree": 0, "too_close_to_tell": 1}, "mean_difference": 0.166, "mean_absolute_difference_as_percent_of_the_mean_size": 6.1, "mean_absolute_difference_in_changes_between_members_as_percent_of_their_mean_size": 28.7}}}, {"quantity": "the change of work function, in eV", "methods_and_checks": ["Plane-wave PAW DFT in VASP 6.6.1, at 0 K with no vibrations. rev-vdW-DF2 relaxed the structures, and r²SCAN+rVV10, optB88-vdW and BEEF-vdW are single points on those. These calculations missed our marks against measured monolayers, as their changes of work function are off by 69 to 87%, mostly too negative, and their energies are unchecked. A second, harder search of 55 random layers found a packing over 0.1 eV lower for 3 of them, by up to 0.3 eV (16%). It moved their changes of work function, which depend strongly on the packing, by about 0.14 eV (12%) on average, and by up to 1.6 eV."], "members": [{"member": "R = butyl", "rev-vdW-DF2": 0.27, "r²SCAN+rVV10": 0.36, "optB88-vdW": 0.28, "BEEF-vdW": 0.37}, {"member": "R = phenyl", "rev-vdW-DF2": -0.74, "r²SCAN+rVV10": -0.68, "optB88-vdW": -0.74, "BEEF-vdW": -0.63}, {"member": "R = octyl", "rev-vdW-DF2": 0.11, "r²SCAN+rVV10": 0.19, "optB88-vdW": 0.11, "BEEF-vdW": 0.22}, {"member": "R = 1H,1H,2H,2H-perfluorodecyl", "rev-vdW-DF2": 0.7, "r²SCAN+rVV10": 0.79, "optB88-vdW": 0.7, "BEEF-vdW": 0.82}, {"member": "R = octadecyl", "rev-vdW-DF2": 0.03, "r²SCAN+rVV10": 0.1, "optB88-vdW": 0.03, "BEEF-vdW": 0.13}], "agreement": {"margin": 0.3, "all methods": {"on_each_member's_sign": {"agree": 2, "disagree": 0, "too_close_to_tell": 3}, "on_each_pair's_order": {"agree": 7, "disagree": 0, "too_close_to_tell": 3}}, "r²SCAN+rVV10 against rev-vdW-DF2": {"on_each_member's_sign": {"agree": 2, "disagree": 0, "too_close_to_tell": 3}, "on_each_pair's_order": {"agree": 7, "disagree": 0, "too_close_to_tell": 3}, "mean_difference": 0.078, "mean_absolute_difference_as_percent_of_the_mean_size": 21.1, "mean_absolute_difference_in_changes_between_members_as_percent_of_their_mean_size": 2.6}, "optB88-vdW against rev-vdW-DF2": {"on_each_member's_sign": {"agree": 2, "disagree": 0, "too_close_to_tell": 3}, "on_each_pair's_order": {"agree": 7, "disagree": 0, "too_close_to_tell": 3}, "mean_difference": 0.002, "mean_absolute_difference_as_percent_of_the_mean_size": 0.5, "mean_absolute_difference_in_changes_between_members_as_percent_of_their_mean_size": 0.6}, "BEEF-vdW against rev-vdW-DF2": {"on_each_member's_sign": {"agree": 2, "disagree": 0, "too_close_to_tell": 3}, "on_each_pair's_order": {"agree": 7, "disagree": 0, "too_close_to_tell": 3}, "mean_difference": 0.108, "mean_absolute_difference_as_percent_of_the_mean_size": 29.2, "mean_absolute_difference_in_changes_between_members_as_percent_of_their_mean_size": 1.6}}}]}